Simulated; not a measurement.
{"series": "Reactions with H in the gas: abstraction, at a precursor's Cl", "what_changes": "the precursor, which may be a fragment of one or the product of its earlier exchanges, and may never have been made", "about": "These values are gathered from the members' own records, and the series may have further members that aren't given here. A pair of members is compared in the methods that have both. The methods disagree on it if two put it in opposite orders, each by more than any stated margin, and it's otherwise too close to tell if one is within that margin. Signs are counted likewise. A percentage is null where the mean size is within the margin. Agreement between methods doesn't show that they're right.", "quantities": [{"quantity": "the reaction's enthalpy at 298 K, in kJ/mol", "methods_and_checks": ["Single points in def2-TZVPD in PySCF, on ωB97X-D3(BJ) structures (or in a few cases ωB97X-V's) that the learned potential OrbMol-v2 proposed, with harmonic thermal terms. Each is one reaction of free molecules in the gas, which was listed by rule, and the pair may react faster in another way. Against measurements on small molecules, ωB97M-V missed three of our five marks. Its reaction enthalpies are off by 7 kJ/mol on average (8%) in 27 cases with no transition metal, which passed, and by 20 (24%) in 14 with one, which missed. Its 16 rates of abstraction are off threefold on average, which passed. Its 12 other rates are off twentyfold, and their changes between like cases by 106%, which missed. The worst are its only two of transition metals: Ti(NMe2)4 with NH3 is ten million times too slow, for no known reason, and Fe(CO)4 with H2, which changes spin, 20,000 times too fast. Its 20 activation energies are off by 7 kJ/mol (42%), which missed. In that order CCSD(T), which lacks that Ti case, is off by 6%, 16%, elevenfold, eightfold and 21%. Four more cases have no calculated rate. Nearly all the rates are of silanes and germanes, and none is of Mo, W, Ru, Rh or Ir, nor of an exchange between centres, a silylation, an addition to an oxo or a transfer of O."], "members": [{"member": "Al(CH3)2Cl + H → Al(CH3)2 + HCl", "ωB97M-V": 92.5, "PW6B95-D3(BJ)": 81.5, "PBE0-D3(BJ)": 80.1, "r²SCAN-D4": 80.3}, {"member": "AlCl3 + H → AlCl2 + HCl", "ωB97M-V": 58.1, "PW6B95-D3(BJ)": 47.6, "PBE0-D3(BJ)": 47.7, "r²SCAN-D4": 47.9}, {"member": "BCl3 + H → BCl2 + HCl", "ωB97M-V": 73.7, "PW6B95-D3(BJ)": 65.2, "PBE0-D3(BJ)": 67.5, "r²SCAN-D4": 55.7}, {"member": "Co(tmeda)Cl2 + H → Co(tmeda)Cl + HCl (tmeda is tetramethylethylenediamine, C6H16N2) (Co(tmeda)Cl2 as a quartet) (Co(tmeda)Cl as a triplet)", "note": "Its own record has doubts.", "ωB97M-V": -21.5, "PW6B95-D3(BJ)": -17.1, "PBE0-D3(BJ)": -6.4, "r²SCAN-D4": -20.7}, {"member": "CoCl2 + H → CoCl + HCl (CoCl2 as a quartet) (CoCl as a triplet)", "note": "Its own record has doubts.", "ωB97M-V": -39.9, "PW6B95-D3(BJ)": -33.9, "PBE0-D3(BJ)": -22.1, "r²SCAN-D4": -15.7}, {"member": "CrO2Cl2 + H → CrO2Cl + HCl", "note": "Its own record has doubts.", "ωB97M-V": -169.9, "PW6B95-D3(BJ)": -155.2, "PBE0-D3(BJ)": -143.3, "r²SCAN-D4": -98.3}, {"member": "CuCl + H → Cu + HCl", "note": "Its own record has doubts.", "ωB97M-V": -60.5, "PW6B95-D3(BJ)": -73.2, "PBE0-D3(BJ)": -70.1, "r²SCAN-D4": -62.5}, {"member": "GeCl2 + H → GeCl + HCl", "note": "Its own record has doubts.", "ωB97M-V": -25.6, "PW6B95-D3(BJ)": -18.8, "PBE0-D3(BJ)": -17.2, "r²SCAN-D4": -17.3}, {"member": "GeCl4 + H → GeCl3 + HCl", "ωB97M-V": -50.4, "PW6B95-D3(BJ)": -55.9, "PBE0-D3(BJ)": -47.4, "r²SCAN-D4": -54.7}, {"member": "HfCl4 + H → HfCl3 + HCl", "note": "Its own record has doubts.", "ωB97M-V": 66.4, "PW6B95-D3(BJ)": 70.0, "PBE0-D3(BJ)": 71.6, "r²SCAN-D4": 71.6}, {"member": "InCl3 + H → InCl2 + HCl", "note": "Its own record has doubts.", "ωB97M-V": -70.9, "PW6B95-D3(BJ)": -78.3, "PBE0-D3(BJ)": -72.4, "r²SCAN-D4": -77.4}, {"member": "IrCl(CO)3 + H → Ir(CO)3 + HCl", "note": "Its own record has doubts.", "ωB97M-V": -40.1, "PW6B95-D3(BJ)": -45.6, "PBE0-D3(BJ)": -43.2, "r²SCAN-D4": -49.0}, {"member": "IrCl3 + H → IrCl2 + HCl (IrCl3 as a triplet) (IrCl2 as a quartet)", "note": "Its own record has doubts.", "ωB97M-V": -208.4, "PW6B95-D3(BJ)": -184.7, "PBE0-D3(BJ)": -177.1, "r²SCAN-D4": -167.2}, {"member": "Mo((CH3)3CN)2Cl2 + H → Mo((CH3)3CN)2Cl + HCl", "note": "Its own record has doubts.", "ωB97M-V": -30.6, "PW6B95-D3(BJ)": -18.6, "PBE0-D3(BJ)": -11.7, "r²SCAN-D4": -4.0}, {"member": "MoCl4 + H → MoCl3 + HCl (MoCl4 as a triplet) (MoCl3 as a quartet)", "note": "Its own record has doubts.", "ωB97M-V": -110.5, "PW6B95-D3(BJ)": -89.7, "PBE0-D3(BJ)": -88.4, "r²SCAN-D4": -75.2}, {"member": "MoCl5 + H → MoCl4 + HCl (MoCl4 as a triplet)", "ωB97M-V": -272.4, "PW6B95-D3(BJ)": -248.6, "PBE0-D3(BJ)": -243.8, "r²SCAN-D4": -224.1}, {"member": "MoCp2Cl2 + H → MoCp2Cl + HCl (Cp is cyclopentadienyl, C5H5)", "ωB97M-V": -150.3, "PW6B95-D3(BJ)": -140.6, "PBE0-D3(BJ)": -139.7, "r²SCAN-D4": -135.6}, {"member": "MoO2Cl2 + H → MoO2Cl + HCl", "note": "Its own record has doubts.", "ωB97M-V": -31.5, "PW6B95-D3(BJ)": -19.0, "PBE0-D3(BJ)": -11.1, "r²SCAN-D4": 2.4}, {"member": "MoOCl3 + H → MoOCl2 + HCl (MoOCl2 as a triplet)", "ωB97M-V": -118.6, "PW6B95-D3(BJ)": -101.0, "PBE0-D3(BJ)": -96.5, "r²SCAN-D4": -80.5}, {"member": "MoOCl4 + H → MoOCl3 + HCl", "ωB97M-V": -252.5, "PW6B95-D3(BJ)": -229.1, "PBE0-D3(BJ)": -221.4, "r²SCAN-D4": -194.6}, {"member": "Nb(CH3)3Cl2 + H → Nb(CH3)3Cl + HCl", "ωB97M-V": -66.9, "PW6B95-D3(BJ)": -53.6, "PBE0-D3(BJ)": -50.9, "r²SCAN-D4": -35.1}, {"member": "NbCl5 + H → NbCl4 + HCl", "ωB97M-V": -167.5, "PW6B95-D3(BJ)": -146.8, "PBE0-D3(BJ)": -141.6, "r²SCAN-D4": -120.2}, {"member": "Ni(tmeda)Cl2 + H → Ni(tmeda)Cl + HCl (tmeda is tetramethylethylenediamine, C6H16N2) (Ni(tmeda)Cl2 as a triplet)", "note": "Its own record has doubts.", "ωB97M-V": -79.9, "PW6B95-D3(BJ)": -82.7, "PBE0-D3(BJ)": -70.2, "r²SCAN-D4": -61.3}, {"member": "NiCl2 + H → NiCl + HCl (NiCl2 as a triplet)", "note": "Its own record has doubts.", "ωB97M-V": -84.3, "PW6B95-D3(BJ)": -77.4, "PBE0-D3(BJ)": -62.8, "r²SCAN-D4": -24.6}, {"member": "PtCl2(CO)2 + H → PtCl(CO)2 + HCl", "note": "Its own record has doubts.", "ωB97M-V": -111.4, "PW6B95-D3(BJ)": -109.7, "PBE0-D3(BJ)": -102.6, "r²SCAN-D4": -102.5}, {"member": "ReCl5 + H → ReCl4 + HCl (ReCl5 as a triplet) (ReCl4 as a quartet)", "note": "Its own record has doubts.", "ωB97M-V": -182.8, "PW6B95-D3(BJ)": -162.5, "PBE0-D3(BJ)": -157.8, "r²SCAN-D4": -147.0}, {"member": "RhCl(CO)2 + H → Rh(CO)2 + HCl", "note": "Its own record has doubts.", "ωB97M-V": -79.4, "PW6B95-D3(BJ)": -76.9, "PBE0-D3(BJ)": -59.8, "r²SCAN-D4": -29.4}, {"member": "RhCl(PF3)2 + H → Rh(PF3)2 + HCl", "note": "Its own record has doubts.", "ωB97M-V": -78.5, "PW6B95-D3(BJ)": -78.1, "PBE0-D3(BJ)": -69.5, "r²SCAN-D4": -53.3}, {"member": "RhCl3 + H → RhCl2 + HCl (RhCl2 as a quartet)", "note": "Its own record has doubts.", "ωB97M-V": -244.7, "PW6B95-D3(BJ)": -231.1, "PBE0-D3(BJ)": -229.3, "r²SCAN-D4": -203.7}, {"member": "RuCl2(CO)3 + H → RuCl(CO)3 + HCl", "note": "Its own record has doubts.", "ωB97M-V": -146.9, "PW6B95-D3(BJ)": -139.9, "PBE0-D3(BJ)": -128.9, "r²SCAN-D4": -112.7}, {"member": "RuCl4 + H → RuCl3 + HCl (RuCl3 as a quartet)", "note": "Its own record has doubts.", "ωB97M-V": -201.4, "PW6B95-D3(BJ)": -183.5, "PBE0-D3(BJ)": -184.6, "r²SCAN-D4": -174.7}, {"member": "ScCl3 + H → ScCl2 + HCl", "note": "Its own record has doubts.", "ωB97M-V": 55.3, "PW6B95-D3(BJ)": 67.6, "PBE0-D3(BJ)": 75.3, "r²SCAN-D4": 83.9}, {"member": "ScCp2Cl + H → ScCp2 + HCl (Cp is cyclopentadienyl, C5H5)", "ωB97M-V": 49.2, "PW6B95-D3(BJ)": 56.1, "PBE0-D3(BJ)": 55.4, "r²SCAN-D4": 62.1}, {"member": "SiCl(CH3)3 + H → Si(CH3)3 + HCl", "ωB97M-V": 72.2, "PW6B95-D3(BJ)": 61.4, "PBE0-D3(BJ)": 61.2, "r²SCAN-D4": 56.5}, {"member": "SiCl4 + H → SiCl3 + HCl", "ωB97M-V": 33.0, "PW6B95-D3(BJ)": 21.3, "PBE0-D3(BJ)": 23.5, "r²SCAN-D4": 17.1}, {"member": "SiH2Cl2 + H → SiH2Cl + HCl", "note": "Its own record has doubts.", "ωB97M-V": 37.3, "PW6B95-D3(BJ)": 30.3, "PBE0-D3(BJ)": 30.3, "r²SCAN-D4": 24.8}, {"member": "SiH3Cl + H → SiH3 + HCl", "note": "Its own record has doubts.", "ωB97M-V": 30.4, "PW6B95-D3(BJ)": 25.9, "PBE0-D3(BJ)": 24.1, "r²SCAN-D4": 17.3}, {"member": "SiHCl3 + H → SiHCl2 + HCl", "ωB97M-V": 37.3, "PW6B95-D3(BJ)": 27.9, "PBE0-D3(BJ)": 29.2, "r²SCAN-D4": 23.7}, {"member": "SnCl2 + H → SnCl + HCl", "note": "Its own record has doubts.", "ωB97M-V": -35.2, "PW6B95-D3(BJ)": -26.1, "PBE0-D3(BJ)": -25.5, "r²SCAN-D4": -25.1}, {"member": "SnCl4 + H → SnCl3 + HCl", "ωB97M-V": -84.4, "PW6B95-D3(BJ)": -91.5, "PBE0-D3(BJ)": -83.5, "r²SCAN-D4": -91.1}, {"member": "Ta(CH3)3Cl2 + H → Ta(CH3)3Cl + HCl", "note": "Its own record has doubts.", "ωB97M-V": -13.5, "PW6B95-D3(BJ)": -3.7, "PBE0-D3(BJ)": -2.8, "r²SCAN-D4": 4.1}, {"member": "TaCl5 + H → TaCl4 + HCl", "note": "Its own record has doubts.", "ωB97M-V": -89.8, "PW6B95-D3(BJ)": -74.6, "PBE0-D3(BJ)": -72.3, "r²SCAN-D4": -61.9}, {"member": "Ti(CH3)Cl3 + H → Ti(CH3)Cl2 + HCl", "note": "Its own record has doubts.", "ωB97M-V": -42.8, "PW6B95-D3(BJ)": -28.9, "PBE0-D3(BJ)": -20.5, "r²SCAN-D4": 7.5}, {"member": "Ti(N(CH3)2)2Cl2 + H → Ti(N(CH3)2)2Cl + HCl", "note": "Its own record has doubts.", "ωB97M-V": -10.2, "PW6B95-D3(BJ)": 1.5, "PBE0-D3(BJ)": 8.5, "r²SCAN-D4": 31.2}, {"member": "TiCl3 + H → TiCl2 + HCl (TiCl2 as a triplet)", "note": "Its own record has doubts.", "ωB97M-V": -9.9, "PW6B95-D3(BJ)": 1.0, "PBE0-D3(BJ)": 8.0, "r²SCAN-D4": 27.5}, {"member": "TiCl4 + H → TiCl3 + HCl", "ωB97M-V": -85.4, "PW6B95-D3(BJ)": -67.7, "PBE0-D3(BJ)": -58.0, "r²SCAN-D4": -26.3}, {"member": "TiCpCl3 + H → TiCpCl2 + HCl (Cp is cyclopentadienyl, C5H5)", "ωB97M-V": -105.8, "PW6B95-D3(BJ)": -88.0, "PBE0-D3(BJ)": -81.0, "r²SCAN-D4": -54.4}, {"member": "VCl4 + H → VCl3 + HCl (VCl3 as a triplet)", "ωB97M-V": -163.1, "PW6B95-D3(BJ)": -144.1, "PBE0-D3(BJ)": -134.7, "r²SCAN-D4": -95.2}, {"member": "VOCl3 + H → VOCl2 + HCl", "note": "Its own record has doubts.", "ωB97M-V": -143.2, "PW6B95-D3(BJ)": -125.6, "PBE0-D3(BJ)": -114.5, "r²SCAN-D4": -73.5}, {"member": "WCl5 + H → WCl4 + HCl (WCl4 as a triplet)", "note": "Its own record has doubts.", "ωB97M-V": -185.1, "PW6B95-D3(BJ)": -168.0, "PBE0-D3(BJ)": -165.3, "r²SCAN-D4": -155.3}, {"member": "WCl6 + H → WCl5 + HCl", "note": "Its own record has doubts.", "ωB97M-V": -240.3, "PW6B95-D3(BJ)": -208.0, "PBE0-D3(BJ)": -203.6, "r²SCAN-D4": -179.4}, {"member": "WO2Cl2 + H → WO2Cl + HCl", "note": "Its own record has doubts.", "ωB97M-V": 5.8, "PW6B95-D3(BJ)": 16.8, "PBE0-D3(BJ)": 21.8, "r²SCAN-D4": 27.6}, {"member": "WOCl4 + H → WOCl3 + HCl", "note": "Its own record has doubts.", "ωB97M-V": -161.1, "PW6B95-D3(BJ)": -142.5, "PBE0-D3(BJ)": -136.6, "r²SCAN-D4": -119.7}, {"member": "YCl3 + H → YCl2 + HCl", "ωB97M-V": 85.5, "PW6B95-D3(BJ)": 80.2, "PBE0-D3(BJ)": 82.8, "r²SCAN-D4": 86.8}, {"member": "ZnCl2 + H → ZnCl + HCl", "ωB97M-V": -3.2, "PW6B95-D3(BJ)": -7.7, "PBE0-D3(BJ)": -4.1, "r²SCAN-D4": -4.6}, {"member": "ZrCl4 + H → ZrCl3 + HCl", "ωB97M-V": 39.5, "PW6B95-D3(BJ)": 47.2, "PBE0-D3(BJ)": 50.5, "r²SCAN-D4": 55.4}], "agreement": {"margin": 4.0, "all methods": {"on_each_member's_sign": {"agree": 49, "disagree": 4, "too_close_to_tell": 3}, "on_each_pair's_order": {"agree": 1388, "disagree": 87, "too_close_to_tell": 65}}, "PW6B95-D3(BJ) against ωB97M-V": {"on_each_member's_sign": {"agree": 52, "disagree": 0, "too_close_to_tell": 4}, "on_each_pair's_order": {"agree": 1464, "disagree": 16, "too_close_to_tell": 60}, "mean_difference": 7.28, "mean_absolute_difference_as_percent_of_the_mean_size": 12.6, "mean_absolute_difference_in_changes_between_members_as_percent_of_their_mean_size": 11.9}, "PBE0-D3(BJ) against ωB97M-V": {"on_each_member's_sign": {"agree": 52, "disagree": 2, "too_close_to_tell": 2}, "on_each_pair's_order": {"agree": 1461, "disagree": 26, "too_close_to_tell": 53}, "mean_difference": 12.5, "mean_absolute_difference_as_percent_of_the_mean_size": 16.8, "mean_absolute_difference_in_changes_between_members_as_percent_of_their_mean_size": 13.6}, "r²SCAN-D4 against ωB97M-V": {"on_each_member's_sign": {"agree": 49, "disagree": 4, "too_close_to_tell": 3}, "on_each_pair's_order": {"agree": 1398, "disagree": 84, "too_close_to_tell": 58}, "mean_difference": 23.0, "mean_absolute_difference_as_percent_of_the_mean_size": 30.2, "mean_absolute_difference_in_changes_between_members_as_percent_of_their_mean_size": 26.8}}}, {"quantity": "the enthalpy of the fastest path's highest saddle over the free reactants at 298 K, in kJ/mol", "methods_and_checks": ["Single points in def2-TZVPD in PySCF, on ωB97X-D3(BJ) structures (or in a few cases ωB97X-V's) that the learned potential OrbMol-v2 proposed, with harmonic thermal terms. Each is one reaction of free molecules in the gas, which was listed by rule, and the pair may react faster in another way. Against measurements on small molecules, ωB97M-V missed three of our five marks. Its reaction enthalpies are off by 7 kJ/mol on average (8%) in 27 cases with no transition metal, which passed, and by 20 (24%) in 14 with one, which missed. Its 16 rates of abstraction are off threefold on average, which passed. Its 12 other rates are off twentyfold, and their changes between like cases by 106%, which missed. The worst are its only two of transition metals: Ti(NMe2)4 with NH3 is ten million times too slow, for no known reason, and Fe(CO)4 with H2, which changes spin, 20,000 times too fast. Its 20 activation energies are off by 7 kJ/mol (42%), which missed. In that order CCSD(T), which lacks that Ti case, is off by 6%, 16%, elevenfold, eightfold and 21%. Four more cases have no calculated rate. Nearly all the rates are of silanes and germanes, and none is of Mo, W, Ru, Rh or Ir, nor of an exchange between centres, a silylation, an addition to an oxo or a transfer of O."], "members": [{"member": "Al(CH3)2Cl + H → Al(CH3)2 + HCl", "ωB97M-V": 81.2, "PW6B95-D3(BJ)": 66.3, "PBE0-D3(BJ)": 59.3, "r²SCAN-D4": 53.0}, {"member": "AlCl3 + H → AlCl2 + HCl", "ωB97M-V": 65.4, "PW6B95-D3(BJ)": 50.1, "PBE0-D3(BJ)": 42.7, "r²SCAN-D4": 35.5}, {"member": "Co(tmeda)Cl2 + H → Co(tmeda)Cl + HCl (tmeda is tetramethylethylenediamine, C6H16N2) (Co(tmeda)Cl2 as a quartet) (Co(tmeda)Cl as a triplet)", "note": "Its own record has doubts.", "ωB97M-V": -52.9, "PW6B95-D3(BJ)": -53.7, "PBE0-D3(BJ)": -50.3, "r²SCAN-D4": -79.7}, {"member": "CoCl2 + H → CoCl + HCl (CoCl2 as a quartet) (CoCl as a triplet)", "note": "Its own record has doubts.", "ωB97M-V": -101.3, "PW6B95-D3(BJ)": -105.8, "PBE0-D3(BJ)": -105.6, "r²SCAN-D4": -141.0}, {"member": "CrO2Cl2 + H → CrO2Cl + HCl", "note": "Its own record has doubts.", "ωB97M-V": 21.4, "PW6B95-D3(BJ)": 8.6, "PBE0-D3(BJ)": 6.0, "r²SCAN-D4": -7.5}, {"member": "CuCl + H → Cu + HCl", "note": "Its own record has doubts.", "ωB97M-V": -31.1, "PW6B95-D3(BJ)": -44.8, "PBE0-D3(BJ)": -48.2, "r²SCAN-D4": -76.4}, {"member": "GeCl2 + H → GeCl + HCl", "note": "Its own record has doubts.", "ωB97M-V": -9.3, "PW6B95-D3(BJ)": -17.9, "PBE0-D3(BJ)": -22.7, "r²SCAN-D4": -34.0}, {"member": "GeCl4 + H → GeCl3 + HCl", "ωB97M-V": 43.8, "PW6B95-D3(BJ)": 27.9, "PBE0-D3(BJ)": 24.3, "r²SCAN-D4": 9.0}, {"member": "HfCl4 + H → HfCl3 + HCl", "note": "Its own record has doubts.", "ωB97M-V": 70.0, "PW6B95-D3(BJ)": 69.5, "PBE0-D3(BJ)": 67.3, "r²SCAN-D4": 63.0}, {"member": "InCl3 + H → InCl2 + HCl", "note": "Its own record has doubts.", "ωB97M-V": 3.1, "PW6B95-D3(BJ)": -6.4, "PBE0-D3(BJ)": -8.2, "r²SCAN-D4": -21.0}, {"member": "IrCl(CO)3 + H → Ir(CO)3 + HCl", "note": "Its own record has doubts.", "ωB97M-V": -26.8, "PW6B95-D3(BJ)": -33.7, "PBE0-D3(BJ)": -38.3, "r²SCAN-D4": -50.4}, {"member": "IrCl3 + H → IrCl2 + HCl (IrCl3 as a triplet) (IrCl2 as a quartet)", "note": "Its own record has doubts.", "ωB97M-V": -159.2, "PW6B95-D3(BJ)": -157.6, "PBE0-D3(BJ)": -161.8, "r²SCAN-D4": -175.3}, {"member": "Mo((CH3)3CN)2Cl2 + H → Mo((CH3)3CN)2Cl + HCl", "note": "Its own record has doubts.", "ωB97M-V": -13.6, "PW6B95-D3(BJ)": -16.8, "PBE0-D3(BJ)": -17.0, "r²SCAN-D4": -23.0}, {"member": "MoCl4 + H → MoCl3 + HCl (MoCl4 as a triplet) (MoCl3 as a quartet)", "note": "Its own record has doubts.", "ωB97M-V": -9.3, "PW6B95-D3(BJ)": -10.1, "PBE0-D3(BJ)": -12.0, "r²SCAN-D4": -16.2}, {"member": "MoCl5 + H → MoCl4 + HCl (MoCl4 as a triplet)", "ωB97M-V": 2.2, "PW6B95-D3(BJ)": -6.9, "PBE0-D3(BJ)": -9.2, "r²SCAN-D4": -19.0}, {"member": "MoO2Cl2 + H → MoO2Cl + HCl", "note": "Its own record has doubts.", "ωB97M-V": 14.2, "PW6B95-D3(BJ)": 4.5, "PBE0-D3(BJ)": 5.3, "r²SCAN-D4": -6.6}, {"member": "MoOCl3 + H → MoOCl2 + HCl (MoOCl2 as a triplet)", "ωB97M-V": 23.8, "PW6B95-D3(BJ)": 11.1, "PBE0-D3(BJ)": 6.9, "r²SCAN-D4": -6.8}, {"member": "MoOCl4 + H → MoOCl3 + HCl", "ωB97M-V": 3.8, "PW6B95-D3(BJ)": -6.2, "PBE0-D3(BJ)": -8.0, "r²SCAN-D4": -16.6}, {"member": "Nb(CH3)3Cl2 + H → Nb(CH3)3Cl + HCl", "ωB97M-V": 30.6, "PW6B95-D3(BJ)": 17.4, "PBE0-D3(BJ)": 12.2, "r²SCAN-D4": -0.9}, {"member": "NbCl5 + H → NbCl4 + HCl", "ωB97M-V": 14.9, "PW6B95-D3(BJ)": 3.6, "PBE0-D3(BJ)": 0.4, "r²SCAN-D4": -11.8}, {"member": "Ni(tmeda)Cl2 + H → Ni(tmeda)Cl + HCl (tmeda is tetramethylethylenediamine, C6H16N2) (Ni(tmeda)Cl2 as a triplet)", "note": "Its own record has doubts.", "ωB97M-V": -76.6, "PW6B95-D3(BJ)": -79.7, "PBE0-D3(BJ)": -75.4, "r²SCAN-D4": -89.6}, {"member": "NiCl2 + H → NiCl + HCl (NiCl2 as a triplet)", "note": "Its own record has doubts.", "ωB97M-V": -135.6, "PW6B95-D3(BJ)": -137.0, "PBE0-D3(BJ)": -134.8, "r²SCAN-D4": -162.0}, {"member": "PtCl2(CO)2 + H → PtCl(CO)2 + HCl", "note": "Its own record has doubts.", "ωB97M-V": -50.0, "PW6B95-D3(BJ)": -51.6, "PBE0-D3(BJ)": -48.0, "r²SCAN-D4": -54.1}, {"member": "ReCl5 + H → ReCl4 + HCl (ReCl5 as a triplet) (ReCl4 as a quartet)", "note": "Its own record has doubts.", "ωB97M-V": 33.5, "PW6B95-D3(BJ)": 23.3, "PBE0-D3(BJ)": 19.7, "r²SCAN-D4": 2.6}, {"member": "RhCl(CO)2 + H → Rh(CO)2 + HCl", "note": "Its own record has doubts.", "ωB97M-V": -115.1, "PW6B95-D3(BJ)": -113.0, "PBE0-D3(BJ)": -110.3, "r²SCAN-D4": -108.3}, {"member": "RhCl(PF3)2 + H → Rh(PF3)2 + HCl", "note": "Its own record has doubts.", "ωB97M-V": -125.7, "PW6B95-D3(BJ)": -125.9, "PBE0-D3(BJ)": -128.9, "r²SCAN-D4": -133.9}, {"member": "RhCl3 + H → RhCl2 + HCl (RhCl2 as a quartet)", "note": "Its own record has doubts.", "ωB97M-V": -198.6, "PW6B95-D3(BJ)": -202.6, "PBE0-D3(BJ)": -207.9, "r²SCAN-D4": -218.2}, {"member": "RuCl2(CO)3 + H → RuCl(CO)3 + HCl", "note": "Its own record has doubts.", "ωB97M-V": -102.5, "PW6B95-D3(BJ)": -94.8, "PBE0-D3(BJ)": -93.0, "r²SCAN-D4": -96.5}, {"member": "RuCl4 + H → RuCl3 + HCl (RuCl3 as a quartet)", "note": "Its own record has doubts.", "ωB97M-V": -151.4, "PW6B95-D3(BJ)": -157.9, "PBE0-D3(BJ)": -170.6, "r²SCAN-D4": -193.6}, {"member": "ScCl3 + H → ScCl2 + HCl", "note": "Its own record has doubts.", "ωB97M-V": 5.8, "PW6B95-D3(BJ)": 9.5, "PBE0-D3(BJ)": 9.5, "r²SCAN-D4": 8.4}, {"member": "ScCp2Cl + H → ScCp2 + HCl (Cp is cyclopentadienyl, C5H5)", "ωB97M-V": 25.2, "PW6B95-D3(BJ)": 27.3, "PBE0-D3(BJ)": 27.7, "r²SCAN-D4": 27.7}, {"member": "SiCl(CH3)3 + H → Si(CH3)3 + HCl", "ωB97M-V": 84.0, "PW6B95-D3(BJ)": 68.5, "PBE0-D3(BJ)": 69.4, "r²SCAN-D4": 56.6}, {"member": "SiCl4 + H → SiCl3 + HCl", "ωB97M-V": 83.4, "PW6B95-D3(BJ)": 66.7, "PBE0-D3(BJ)": 61.0, "r²SCAN-D4": 47.8}, {"member": "SiH3Cl + H → SiH3 + HCl", "note": "Its own record has doubts.", "ωB97M-V": 82.0, "PW6B95-D3(BJ)": 67.2, "PBE0-D3(BJ)": 60.7, "r²SCAN-D4": 48.0}, {"member": "SiHCl3 + H → SiHCl2 + HCl", "ωB97M-V": 77.0, "PW6B95-D3(BJ)": 59.7, "PBE0-D3(BJ)": 60.2, "r²SCAN-D4": 48.7}, {"member": "SnCl2 + H → SnCl + HCl", "note": "Its own record has doubts.", "ωB97M-V": -9.3, "PW6B95-D3(BJ)": -16.5, "PBE0-D3(BJ)": -20.7, "r²SCAN-D4": -32.4}, {"member": "SnCl4 + H → SnCl3 + HCl", "ωB97M-V": 32.3, "PW6B95-D3(BJ)": 15.4, "PBE0-D3(BJ)": 12.2, "r²SCAN-D4": -3.2}, {"member": "Ti(CH3)Cl3 + H → Ti(CH3)Cl2 + HCl", "note": "Its own record has doubts.", "ωB97M-V": 12.3, "PW6B95-D3(BJ)": 1.0, "PBE0-D3(BJ)": 2.8, "r²SCAN-D4": -8.8}, {"member": "Ti(N(CH3)2)2Cl2 + H → Ti(N(CH3)2)2Cl + HCl", "note": "Its own record has doubts.", "ωB97M-V": 55.2, "PW6B95-D3(BJ)": 41.0, "PBE0-D3(BJ)": 37.4, "r²SCAN-D4": 24.3}, {"member": "TiCl4 + H → TiCl3 + HCl", "ωB97M-V": 33.6, "PW6B95-D3(BJ)": 22.3, "PBE0-D3(BJ)": 18.5, "r²SCAN-D4": 5.3}, {"member": "TiCpCl3 + H → TiCpCl2 + HCl (Cp is cyclopentadienyl, C5H5)", "ωB97M-V": 27.4, "PW6B95-D3(BJ)": 16.0, "PBE0-D3(BJ)": 12.2, "r²SCAN-D4": -2.1}, {"member": "VCl4 + H → VCl3 + HCl (VCl3 as a triplet)", "ωB97M-V": 14.1, "PW6B95-D3(BJ)": 3.6, "PBE0-D3(BJ)": 0.6, "r²SCAN-D4": -12.5}, {"member": "VOCl3 + H → VOCl2 + HCl", "note": "Its own record has doubts.", "ωB97M-V": 20.4, "PW6B95-D3(BJ)": 9.5, "PBE0-D3(BJ)": 6.5, "r²SCAN-D4": -6.2}, {"member": "WCl6 + H → WCl5 + HCl", "note": "Its own record has doubts.", "ωB97M-V": 5.9, "PW6B95-D3(BJ)": -3.9, "PBE0-D3(BJ)": -5.9, "r²SCAN-D4": -15.0}, {"member": "WO2Cl2 + H → WO2Cl + HCl", "note": "Its own record has doubts.", "ωB97M-V": 11.0, "PW6B95-D3(BJ)": 13.3, "PBE0-D3(BJ)": 12.4, "r²SCAN-D4": 10.1}, {"member": "WOCl4 + H → WOCl3 + HCl", "note": "Its own record has doubts.", "ωB97M-V": 10.5, "PW6B95-D3(BJ)": -2.2, "PBE0-D3(BJ)": -4.6, "r²SCAN-D4": -15.7}, {"member": "YCl3 + H → YCl2 + HCl", "ωB97M-V": 59.2, "PW6B95-D3(BJ)": 53.0, "PBE0-D3(BJ)": 51.3, "r²SCAN-D4": 46.4}, {"member": "ZnCl2 + H → ZnCl + HCl", "ωB97M-V": 27.9, "PW6B95-D3(BJ)": 18.8, "PBE0-D3(BJ)": 16.1, "r²SCAN-D4": 5.2}, {"member": "ZrCl4 + H → ZrCl3 + HCl", "ωB97M-V": 41.2, "PW6B95-D3(BJ)": 43.4, "PBE0-D3(BJ)": 41.9, "r²SCAN-D4": 39.7}], "agreement": {"margin": 4.0, "all methods": {"on_each_member's_sign": {"agree": 33, "disagree": 9, "too_close_to_tell": 7}, "on_each_pair's_order": {"agree": 1038, "disagree": 42, "too_close_to_tell": 96}}, "PW6B95-D3(BJ) against ωB97M-V": {"on_each_member's_sign": {"agree": 41, "disagree": 0, "too_close_to_tell": 8}, "on_each_pair's_order": {"agree": 1085, "disagree": 10, "too_close_to_tell": 81}, "mean_difference": -7.64, "mean_absolute_difference_as_percent_of_the_mean_size": 16.8, "mean_absolute_difference_in_changes_between_members_as_percent_of_their_mean_size": 10.0}, "PBE0-D3(BJ) against ωB97M-V": {"on_each_member's_sign": {"agree": 41, "disagree": 2, "too_close_to_tell": 6}, "on_each_pair's_order": {"agree": 1067, "disagree": 20, "too_close_to_tell": 89}, "mean_difference": -9.9, "mean_absolute_difference_as_percent_of_the_mean_size": 21.9, "mean_absolute_difference_in_changes_between_members_as_percent_of_their_mean_size": 12.9}, "r²SCAN-D4 against ωB97M-V": {"on_each_member's_sign": {"agree": 33, "disagree": 9, "too_close_to_tell": 7}, "on_each_pair's_order": {"agree": 1040, "disagree": 42, "too_close_to_tell": 94}, "mean_difference": -21.5, "mean_absolute_difference_as_percent_of_the_mean_size": 43.9, "mean_absolute_difference_in_changes_between_members_as_percent_of_their_mean_size": 19.0}}}]}